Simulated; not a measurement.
{"series": "The ideal strength of D0₂₂ crystals in tension along [1 1 0]", "what_changes": "the crystal", "about": "These values are gathered from the members' own records, and the series may have further members that aren't given here. A pair of members is compared in the methods that have both. The methods disagree on it if two put it in opposite orders, each by more than any stated margin, and it's otherwise too close to tell if one is within that margin. Signs are counted likewise. A percentage is null where the mean size is within the margin. Agreement between methods doesn't show that they're right.", "quantities": [{"quantity": "the peak stress, in GPa", "methods_and_checks": ["The ideal strength is the first peak of the true stress against the engineering strain, along a path that keeps the cell's periodicity and the symmetry that the load leaves. It is an upper bound for a crystal with no defects, and real ones usually fail far below it. Each functional followed its own path in VASP 6.6.1 (a patched build). On the cases calculated so far, the main method missed its check against published measurements, most of them taken from abstracts or at second hand: the limit in tension should be at least the strength of the best whiskers, nanowires and sheets, and was 2.4 times that at the median of 31 axes. But it was over 10% below in 5, mostly fcc metals along [1 1 0], whose measurements are themselves doubtful. Over all, the order was right in 84% of the pairs whose measurements differ by over 30%."], "members": [{"member": "D0₂₂ TiAl3", "note": "At the highest stress, r²SCAN has a state with moments of up to 0.51 μB that is 1.6 meV an atom lower. On the same structure its stress is about 20.6 GPa, against 21.1 without spin.", "r2SCAN": 21.1, "PBEsol": 20.3, "RPBE": 18.2}, {"member": "D0₂₂ VAl3", "r2SCAN": 25.5, "PBEsol": 24.1, "RPBE": 21.5}, {"member": "D0₂₂ NbAl3", "r2SCAN": 27.1, "PBEsol": 25.8, "RPBE": 23.2}, {"member": "D0₂₂ TaAl3", "r2SCAN": 25.6, "PBEsol": 23.8, "RPBE": 21.3}], "agreement": {"margin": 0.2, "all methods": {"on_each_member's_sign": {"agree": 4, "disagree": 0}, "on_each_pair's_order": {"agree": 5, "disagree": 0, "too_close_to_tell": 1}}, "PBEsol against r2SCAN": {"on_each_member's_sign": {"agree": 4, "disagree": 0}, "on_each_pair's_order": {"agree": 5, "disagree": 0, "too_close_to_tell": 1}, "mean_difference": -1.33, "mean_absolute_difference_as_percent_of_the_mean_size": 5.3, "mean_absolute_difference_in_changes_between_members_as_percent_of_their_mean_size": 17.1}, "RPBE against r2SCAN": {"on_each_member's_sign": {"agree": 4, "disagree": 0}, "on_each_pair's_order": {"agree": 5, "disagree": 0, "too_close_to_tell": 1}, "mean_difference": -3.78, "mean_absolute_difference_as_percent_of_the_mean_size": 15.2, "mean_absolute_difference_in_changes_between_members_as_percent_of_their_mean_size": 23.8}}}, {"quantity": "the strain at the peak, in per cent", "methods_and_checks": ["The ideal strength is the first peak of the true stress against the engineering strain, along a path that keeps the cell's periodicity and the symmetry that the load leaves. It is an upper bound for a crystal with no defects, and real ones usually fail far below it. Each functional followed its own path in VASP 6.6.1 (a patched build). On the cases calculated so far, the main method missed its check against published measurements, most of them taken from abstracts or at second hand: the limit in tension should be at least the strength of the best whiskers, nanowires and sheets, and was 2.4 times that at the median of 31 axes. But it was over 10% below in 5, mostly fcc metals along [1 1 0], whose measurements are themselves doubtful. Over all, the order was right in 84% of the pairs whose measurements differ by over 30%."], "members": [{"member": "D0₂₂ TiAl3", "note": "At the highest stress, r²SCAN has a state with moments of up to 0.51 μB that is 1.6 meV an atom lower. On the same structure its stress is about 20.6 GPa, against 21.1 without spin.", "r2SCAN": 17.5, "PBEsol": 17.5, "RPBE": 17.5}, {"member": "D0₂₂ VAl3", "r2SCAN": 17.5, "PBEsol": 17.5, "RPBE": 17.5}, {"member": "D0₂₂ NbAl3", "r2SCAN": 20.0, "PBEsol": 20.0, "RPBE": 20.0}, {"member": "D0₂₂ TaAl3", "r2SCAN": 17.5, "PBEsol": 17.5, "RPBE": 17.5}], "agreement": {"margin": 2.0, "all methods": {"on_each_member's_sign": {"agree": 4, "disagree": 0}, "on_each_pair's_order": {"agree": 3, "disagree": 0, "too_close_to_tell": 3}}, "PBEsol against r2SCAN": {"on_each_member's_sign": {"agree": 4, "disagree": 0}, "on_each_pair's_order": {"agree": 3, "disagree": 0, "too_close_to_tell": 3}, "mean_difference": 0.0, "mean_absolute_difference_as_percent_of_the_mean_size": 0.0, "mean_absolute_difference_in_changes_between_members_as_percent_of_their_mean_size": null}, "RPBE against r2SCAN": {"on_each_member's_sign": {"agree": 4, "disagree": 0}, "on_each_pair's_order": {"agree": 3, "disagree": 0, "too_close_to_tell": 3}, "mean_difference": 0.0, "mean_absolute_difference_as_percent_of_the_mean_size": 0.0, "mean_absolute_difference_in_changes_between_members_as_percent_of_their_mean_size": null}}}]}